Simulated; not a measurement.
{"series": "Ordered monolayers: R–COOH → RCOO* + ½ H₂; bare W(110); 4.72 molecules per nm²", "what_changes": "the tail", "about": "These values are gathered from the members' own records, and the series may have further members that aren't given here. A pair of members is compared in the methods that have both. The methods disagree on it if two put it in opposite orders, each by more than any stated margin, and it's otherwise too close to tell if one is within that margin. Signs are counted likewise. A percentage is null where the mean size is within the margin. Agreement between methods doesn't show that they're right.", "quantities": [{"quantity": "the energy of the equation, per molecule, in eV", "methods_and_checks": ["Plane-wave PAW DFT in VASP 6.6.1, at 0 K with no vibrations. rev-vdW-DF2 relaxed the structures, and r²SCAN+rVV10, optB88-vdW and BEEF-vdW are single points on those. These calculations missed our marks against measured monolayers, as their changes of work function are off by 69 to 87%, mostly too negative, and their energies are unchecked. A second, harder search of 55 random layers found a packing over 0.1 eV lower for 3 of them, by up to 0.3 eV (16%). It moved their changes of work function, which depend strongly on the packing, by about 0.14 eV (12%) on average, and by up to 1.6 eV."], "members": [{"member": "R = ethyl", "rev-vdW-DF2": -2.3, "r²SCAN+rVV10": -2.42, "optB88-vdW": -2.46, "BEEF-vdW": -1.99}, {"member": "R = phenyl", "rev-vdW-DF2": -2.53, "r²SCAN+rVV10": -2.69, "optB88-vdW": -2.75, "BEEF-vdW": -2.11}, {"member": "R = benzyl", "note": "A carboxylate has bent over, and binds through its carbon too, with two single C–O bonds. Its dipole is unlike the upright form's.", "rev-vdW-DF2": -2.61, "optB88-vdW": -2.82, "BEEF-vdW": -1.97}, {"member": "R = octyl", "note": "A carboxylate has bent over, and binds through its carbon too, with two single C–O bonds. Its dipole is unlike the upright form's.", "rev-vdW-DF2": -2.81, "r²SCAN+rVV10": -2.96, "optB88-vdW": -3.08}, {"member": "R = 11-aminoundecyl", "note": "A carboxylate has bent over, and binds through its carbon too, with two single C–O bonds. Its dipole is unlike the upright form's.", "rev-vdW-DF2": -3.18, "r²SCAN+rVV10": -3.34, "optB88-vdW": -3.58, "BEEF-vdW": -2.39}, {"member": "R = 11-hydroxyundecyl", "note": "A carboxylate has bent over, and binds through its carbon too, with two single C–O bonds. Its dipole is unlike the upright form's.", "rev-vdW-DF2": -3.16, "r²SCAN+rVV10": -3.31, "optB88-vdW": -3.56}, {"member": "R = undec-10-enyl", "note": "A carboxylate has bent over, and binds through its carbon too, with two single C–O bonds. Its dipole is unlike the upright form's.", "rev-vdW-DF2": -3.04, "r²SCAN+rVV10": -3.2, "optB88-vdW": -3.4, "BEEF-vdW": -2.26}, {"member": "R = undecyl", "note": "A carboxylate has bent over, and binds through its carbon too, with two single C–O bonds. Its dipole is unlike the upright form's.", "rev-vdW-DF2": -3.07, "r²SCAN+rVV10": -3.21, "optB88-vdW": -3.44}, {"member": "R = 12,12,12-trifluorododecyl", "note": "A carboxylate has bent over, and binds through its carbon too, with two single C–O bonds. Its dipole is unlike the upright form's.", "rev-vdW-DF2": -3.18, "r²SCAN+rVV10": -3.38, "optB88-vdW": -3.63}, {"member": "R = biphenyl-4-yl", "rev-vdW-DF2": -2.82, "r²SCAN+rVV10": -2.99, "optB88-vdW": -3.19, "BEEF-vdW": -2.33}, {"member": "R = dodecyl", "note": "A carboxylate has bent over, and binds through its carbon too, with two single C–O bonds. Its dipole is unlike the upright form's.", "rev-vdW-DF2": -3.16, "r²SCAN+rVV10": -3.31, "optB88-vdW": -3.57}, {"member": "R = octadecyl", "note": "A carboxylate has bent over, and binds through its carbon too, with two single C–O bonds. Its dipole is unlike the upright form's.", "rev-vdW-DF2": -3.67, "r²SCAN+rVV10": -3.84, "optB88-vdW": -4.3}]}, {"quantity": "the change of work function, in eV", "methods_and_checks": ["Plane-wave PAW DFT in VASP 6.6.1, at 0 K with no vibrations. rev-vdW-DF2 relaxed the structures, and r²SCAN+rVV10, optB88-vdW and BEEF-vdW are single points on those. These calculations missed our marks against measured monolayers, as their changes of work function are off by 69 to 87%, mostly too negative, and their energies are unchecked. A second, harder search of 55 random layers found a packing over 0.1 eV lower for 3 of them, by up to 0.3 eV (16%). It moved their changes of work function, which depend strongly on the packing, by about 0.14 eV (12%) on average, and by up to 1.6 eV."], "members": [{"member": "R = ethyl", "rev-vdW-DF2": -2.14, "r²SCAN+rVV10": -2.3, "optB88-vdW": -2.09, "BEEF-vdW": -2.03}, {"member": "R = phenyl", "rev-vdW-DF2": -2.02, "r²SCAN+rVV10": -2.18, "optB88-vdW": -1.98, "BEEF-vdW": -1.94}, {"member": "R = benzyl", "note": "A carboxylate has bent over, and binds through its carbon too, with two single C–O bonds. Its dipole is unlike the upright form's.", "rev-vdW-DF2": -1.46, "r²SCAN+rVV10": -1.59, "optB88-vdW": -1.41, "BEEF-vdW": -1.35}, {"member": "R = octyl", "note": "A carboxylate has bent over, and binds through its carbon too, with two single C–O bonds. Its dipole is unlike the upright form's.", "rev-vdW-DF2": -1.18, "r²SCAN+rVV10": -1.29, "optB88-vdW": -1.09}, {"member": "R = 11-aminoundecyl", "note": "A carboxylate has bent over, and binds through its carbon too, with two single C–O bonds. Its dipole is unlike the upright form's.", "rev-vdW-DF2": -1.96, "r²SCAN+rVV10": -2.08, "optB88-vdW": -1.87, "BEEF-vdW": -1.82}, {"member": "R = 11-hydroxyundecyl", "note": "A carboxylate has bent over, and binds through its carbon too, with two single C–O bonds. Its dipole is unlike the upright form's.", "rev-vdW-DF2": -0.62, "r²SCAN+rVV10": -0.74, "optB88-vdW": -0.53}, {"member": "R = undec-10-enyl", "note": "A carboxylate has bent over, and binds through its carbon too, with two single C–O bonds. Its dipole is unlike the upright form's.", "rev-vdW-DF2": -0.81, "r²SCAN+rVV10": -0.92, "optB88-vdW": -0.73, "BEEF-vdW": -0.69}, {"member": "R = undecyl", "note": "A carboxylate has bent over, and binds through its carbon too, with two single C–O bonds. Its dipole is unlike the upright form's.", "rev-vdW-DF2": -1.09, "r²SCAN+rVV10": -1.21, "optB88-vdW": -1.0}, {"member": "R = 12,12,12-trifluorododecyl", "note": "A carboxylate has bent over, and binds through its carbon too, with two single C–O bonds. Its dipole is unlike the upright form's.", "rev-vdW-DF2": 0.26, "r²SCAN+rVV10": 0.15, "optB88-vdW": 0.35}, {"member": "R = biphenyl-4-yl", "rev-vdW-DF2": -2.16, "r²SCAN+rVV10": -2.33, "optB88-vdW": -2.11, "BEEF-vdW": -2.08}, {"member": "R = dodecyl", "note": "A carboxylate has bent over, and binds through its carbon too, with two single C–O bonds. Its dipole is unlike the upright form's.", "rev-vdW-DF2": -1.18, "r²SCAN+rVV10": -1.3, "optB88-vdW": -1.09}, {"member": "R = octadecyl", "note": "A carboxylate has bent over, and binds through its carbon too, with two single C–O bonds. Its dipole is unlike the upright form's.", "rev-vdW-DF2": -1.18, "r²SCAN+rVV10": -1.29, "optB88-vdW": -1.09}]}]}